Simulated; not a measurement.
{"material": "Fd-3m Si(111) on P6₃/mmc InGaO₃(0001)", "family": "junctions of semiconductors and insulators", "design": {"substrate": "InGaO3", "film": "Si", "fit": 1}, "method": "One abrupt interface between two stoichiometric slabs in vacuum, at 0 K, with the film strained to the substrate. Indices are on the axes of each space group's standard setting. Each crystal was relaxed beforehand in r²SCAN+rVV10 in VASP. The learned potential PET-MAD ranked its faces and endings, and with D3 chose the arrangement, and but for magnetic metals and some other magnets set the film's thinning and inner displacements and each slab's far face, which DFT holds as they are. r²SCAN+rVV10 in our DFT code (PAW, 480 eV, dipole correction) relaxed up to 6 Å on each side of the interface, and the same atoms of each slab alone, for up to three pairs of endings. The values are those of the pair with the highest work of separation less the cost of its two cuts, which is the potential's. A bare slab of diamond, Si, Ge or SiC is then run again, as a single point, from parallel and opposed spins on its atoms that lack a fourth neighbour. If that lowers it by over 0.02 J/m², the joined cell is run from the same start. A cell that spin lowers by over 0.005 J/m², and leaves with a force of over 0.3 eV/Å, is relaxed again with it, and each cell's lowest state counts. That is done for the first pair of endings, and for any other that trails it by less than the first's bare slabs gain plus 0.15 J/m², and their ranking then counts each joined cell's gain too. Band edges are those of the unstrained bulk crystals in HSE06, plus any spin–orbit shift, lined up by the atoms' potentials in each slab's middle, and followed to the interface along any field there. The spin–orbit shifts of InGaO₃ are from r²SCAN in VASP.", "check_against_measurements": {"summary": "The valence offsets were compared with published measurements on 103 pairs, whatever face was measured, and the conduction offsets on 40, many of them derived from measured gaps. They were 0.91 and 0.93 eV off (root mean square). Half of the valence offsets were within 0.38 eV, but 19 missed by over 1 eV, and the worst by 3.9 eV. Sorted afterwards, those with a face that is said to be made neutral by a partly filled plane, or with a warning of a field, did no better than predicting no change, and those with a gap of over 6 eV were about 1.2 eV off. The work and the dipole are unchecked. About a fifth of the library was added after this comparison: most of its magnets, ordered alloys and semimetals, every crystal of over 24 atoms, and those with Pr, Nd or a noble gas.", "properties": {"valence offset": {"bar": "missed, with a mean error in a change of 0.92 eV, against a bar of 0.35 and 1.76 for predicting no change", "least_change_taken_as_resolved": "0.95 eV"}, "conduction offset": {"bar": "missed, with a mean error in a change of 0.70 eV, against a bar of 0.35 and 1.42 for predicting no change", "least_change_taken_as_resolved": "0.95 eV"}}}, "known_limit": "Our DFT code often warns that a k-mesh, which is shifted off Γ, lacks the crystal's symmetry. For 107 bulk crystals with that warning, the HSE06 gaps were within 0.1 eV of VASP's. Its effect on the slabs is untested.", "warnings": ["Nothing tests how far the two crystals would react in time, or whether this interface could be grown. Other faces, endings or oxygen contents can give very different values."], "caution": "Some of these results are doubtful; see the notes after them.", "substrate": {"formula": "InGaO3", "space_group": "P6_3/mmc", "lattice_lengths_A": [3.322, 3.322, 12.027], "face": "(0001)", "cells_in_the_ending": 2, "outer_planes_before_relaxing": "GaO, O₂ at 2.0 Å", "on_the_relaxed_bare_face": "each element's outermost atom lies at a depth of 0.0 Å for O, 0.7 Å for Ga and 3.5 Å for In", "hse06_gap_eV": 3.29, "r2scan_rvv10_gap_without_spin_orbit_coupling_eV": 2.19, "spin_orbit_coupling_included": true, "bare_ionisation_energy_eV": 8.0, "bare_electron_affinity_eV": 4.71}, "film": {"formula": "Si", "space_group": "Fd-3m", "lattice_lengths_A": [5.431, 5.431, 5.431], "face": "(111)", "cells_in_the_ending": 1, "outer_planes_before_relaxing": "Si, Si at 0.8 Å", "note": "The lattice lengths are the unstrained crystal's, and the bare levels the strained film's.", "hse06_gap_eV": 1.12, "r2scan_rvv10_gap_without_spin_orbit_coupling_eV": 0.72, "spin_orbit_coupling_included": false, "bare_ionisation_energy_eV": 5.16, "bare_electron_affinity_eV": 4.04}, "fit": "3 cells of Si(111) on 4 of InGaO₃(0001), with [11-2] along [11-20], in 38.2 Å² and 111 atoms; the film is strained by −0.1% and −0.1% in the plane and +0.1% along its normal", "values": {"valence_offset_eV": 2.94, "conduction_offset_eV": 0.77, "work_of_separation_J_per_m2": 2.06, "shortest_distance_across_A": 1.7, "interface_dipole_eV": 0.1, "alignment": "staggered (type II), with the lower conduction edge in InGaO₃ and the higher valence edge in Si"}, "standard_errors": {"valence_offset_eV": 0.2, "conduction_offset_eV": 0.2, "interface_dipole_eV": 0.2}, "definitions": {"valence_offset_eV": "The film's valence edge less the substrate's.", "conduction_offset_eV": "The film's conduction edge less the substrate's.", "work_of_separation_J_per_m2": "The energy to part the interface into two relaxed slabs, with the film still strained.", "shortest_distance_across_A": "The shortest distance between an atom of the substrate and one of the film.", "interface_dipole_eV": "How far joining raises the film's levels against the substrate's, from where a common vacuum level puts them.", "standard_errors": "Rough allowances for tied endings, a field in a slab, charge in r²SCAN's bands or a semimetal's gap on the k-mesh. They aren't statistical, and leave out the method's own error."}, "search": ["the learned potential PET-MAD, with D3's dispersion, relaxed 32 placings, and has a work of separation of 2.34 J/m² for this one", "InGaO₃(0001) is made neutral by a partly filled outer plane, and ends, before relaxing and in 2 cells of its face, in GaO, O₂ at 2.0 Å", "Si ends, before relaxing and in one cell of its face, in Si, Si at 0.8 Å", "the far face of Si, away from the interface, is capped with hydrogen, which the count of atoms includes"], "other_endings": [], "bonding": "shortest distance across 1.70 Å (Si–O, the film's atom first); contacts within 1.17 times their covalent radii and 0.7 Å of both atoms' shortest: Si–O 5.2 per nm² at 1.70–1.72 Å, Si–Ga 2.6 per nm² at 2.53 Å", "structure": {"cell_A": [[-6.643, 0.0, 0.0], [3.322, -5.753, 0.0], [0.0, 0.0, 60.48]], "symbols": "Ga O O O In In O O Ga O Ga O O O In In O O Ga O Ga O O O In In O O O Ga Ga O O O In In O O Ga O Ga O O O In In O O Ga O Ga O O O In In O O O Ga Si Si Si Si Si Si Si Si Si Si Si Si Si Si Si Si H Si Si Si Si Si Si Si Si Si Si Si Si Si Si Si Si H Si Si Si Si Si Si Si Si Si Si Si Si Si Si Si Si H", "substrate_atoms": 60, "positions_from_the_learned_potential_A": [[-1.29, -4.58, 8.57], [-2.06, -3.11, 7.87], [-0.04, -1.94, 10.43], [-1.62, -4.77, 10.35], [1.62, -2.9, 11.39], [-1.63, -2.86, 11.54], [-1.67, -0.96, 12.55], [-3.31, -3.83, 12.47], [-1.66, -0.96, 14.47], [1.66, -2.88, 14.47], [-3.32, -3.84, 14.47], [-1.66, -2.88, 14.47], [-1.66, -0.96, 16.42], [-3.32, -3.84, 16.42], [1.66, -2.88, 17.47], [-1.66, -2.88, 17.47], [-0.0, -1.92, 18.52], [-1.66, -4.79, 18.52], [-0.0, -1.92, 20.48], [1.66, -2.88, 20.48], [-1.66, -4.79, 20.48], [-1.66, -2.88, 20.48], [-0.06, -1.9, 22.46], [-1.67, -4.81, 22.46], [1.62, -2.89, 23.4], [-1.66, -2.93, 23.58], [-1.6, -0.53, 24.79], [-3.43, -3.88, 24.62], [1.35, -3.43, 26.83], [2.26, -4.86, 25.92], [-2.95, -1.71, 8.57], [-3.72, -0.23, 7.87], [1.62, -4.82, 10.43], [-3.28, -1.89, 10.35], [-0.04, -0.02, 11.39], [0.03, -5.73, 11.54], [-0.01, -3.84, 12.55], [-4.97, -0.95, 12.47], [-0.0, -3.84, 14.47], [0.0, 0.0, 14.47], [-4.98, -0.96, 14.47], [-3.32, 0.0, 14.47], [-0.0, -3.84, 16.42], [-4.98, -0.96, 16.42], [0.0, 0.0, 17.47], [-3.32, 0.0, 17.47], [1.66, -4.79, 18.52], [-3.32, -1.92, 18.52], [1.66, -4.79, 20.48], [0.0, 0.0, 20.48], [-3.32, -1.92, 20.48], [-3.32, 0.0, 20.48], [1.66, -4.8, 22.4], [-3.25, -1.91, 22.56], [-0.0, -0.01, 23.34], [0.01, -5.71, 23.52], [-0.01, -3.81, 24.49], [-4.95, -1.04, 24.61], [-6.31, -0.05, 26.88], [-4.73, -1.36, 26.41], [-4.09, -3.51, 51.12], [-1.87, -3.51, 50.36], [-1.87, -3.51, 48.01], [-2.97, -1.59, 47.23], [-2.97, -1.59, 44.88], [-4.08, -3.51, 44.1], [-4.08, -3.51, 41.74], [-1.87, -3.51, 40.96], [-1.86, -3.51, 38.6], [-2.97, -1.59, 37.82], [-2.97, -1.59, 35.46], [-4.08, -3.51, 34.68], [-4.04, -3.53, 32.32], [-1.85, -3.48, 31.4], [-1.81, -3.46, 28.94], [-3.08, -1.52, 28.3], [-4.09, -3.5, 52.61], [-0.77, -5.42, 51.12], [1.45, -5.42, 50.36], [1.46, -5.43, 48.01], [0.35, -3.51, 47.23], [0.35, -3.51, 44.88], [-0.76, -5.43, 44.1], [-0.76, -5.43, 41.74], [1.46, -5.43, 40.96], [1.46, -5.43, 38.6], [0.35, -3.51, 37.82], [0.35, -3.51, 35.46], [-0.76, -5.43, 34.68], [-0.77, -5.38, 32.32], [1.44, -5.43, 31.57], [1.44, -5.45, 29.23], [0.57, -3.48, 28.37], [-0.77, -5.42, 52.61], [-0.77, -1.59, 51.12], [-5.19, -1.59, 50.36], [-5.19, -1.59, 48.01], [-2.97, -5.43, 47.23], [-2.97, -5.43, 44.88], [-0.76, -1.59, 44.1], [-0.76, -1.59, 41.74], [-5.19, -1.59, 40.96], [-5.19, -1.59, 38.6], [-2.97, -5.43, 37.82], [-2.97, -5.43, 35.46], [-0.76, -1.59, 34.68], [-0.78, -1.6, 32.34], [-5.18, -1.59, 31.69], [-5.15, -1.59, 29.4], [-2.95, -5.49, 28.54], [-0.77, -1.59, 52.61]], "relaxed_positions_A": [[-1.29, -4.58, 8.57], [-2.06, -3.11, 7.87], [-0.04, -1.94, 10.43], [-1.62, -4.77, 10.35], [1.62, -2.9, 11.39], [-1.63, -2.86, 11.54], [-1.67, -0.96, 12.55], [-3.31, -3.83, 12.47], [-1.66, -0.96, 14.47], [1.66, -2.88, 14.47], [-3.32, -3.84, 14.47], [-1.66, -2.88, 14.47], [-1.66, -0.96, 16.42], [-3.32, -3.84, 16.42], [1.66, -2.88, 17.47], [-1.66, -2.88, 17.47], [0.0, -1.92, 18.52], [-1.66, -4.79, 18.52], [0.0, -1.92, 20.48], [1.66, -2.88, 20.48], [-1.66, -4.79, 20.48], [-1.66, -2.88, 20.48], [-0.05, -1.92, 22.45], [-1.67, -4.79, 22.46], [1.63, -2.9, 23.4], [-1.66, -2.9, 23.65], [-1.6, -0.59, 24.76], [-3.45, -3.91, 24.64], [1.32, -3.37, 26.84], [2.21, -4.89, 25.92], [-2.95, -1.71, 8.57], [-3.72, -0.23, 7.87], [1.62, -4.82, 10.43], [-3.28, -1.89, 10.35], [-0.04, -0.02, 11.39], [0.03, -5.73, 11.54], [-0.01, -3.84, 12.55], [-4.97, -0.95, 12.47], [0.0, -3.84, 14.47], [0.0, 0.0, 14.47], [-4.98, -0.96, 14.47], [-3.32, 0.0, 14.47], [0.0, -3.84, 16.42], [-4.98, -0.96, 16.42], [0.0, 0.0, 17.47], [-3.32, 0.0, 17.47], [1.66, -4.79, 18.52], [-3.32, -1.92, 18.52], [1.66, -4.79, 20.48], [0.0, 0.0, 20.48], [-3.32, -1.92, 20.48], [-3.32, 0.0, 20.48], [1.67, -4.81, 22.39], [-3.26, -1.93, 22.53], [0.01, -0.01, 23.34], [0.01, -5.73, 23.5], [0.01, -3.84, 24.5], [-4.95, -1.05, 24.6], [-6.32, -0.09, 26.88], [-4.78, -1.38, 26.42], [-4.08, -3.49, 51.14], [-1.86, -3.49, 50.38], [-1.86, -3.49, 48.03], [-2.96, -1.57, 47.25], [-2.96, -1.57, 44.9], [-4.07, -3.49, 44.12], [-4.07, -3.49, 41.76], [-1.86, -3.49, 40.98], [-1.85, -3.49, 38.62], [-2.96, -1.57, 37.84], [-2.96, -1.57, 35.48], [-4.07, -3.49, 34.7], [-4.03, -3.51, 32.33], [-1.84, -3.47, 31.39], [-1.82, -3.43, 28.93], [-3.08, -1.48, 28.29], [-4.08, -3.48, 52.64], [-0.76, -5.4, 51.14], [1.46, -5.4, 50.38], [1.47, -5.41, 48.03], [0.36, -3.49, 47.25], [0.36, -3.49, 44.9], [-0.75, -5.41, 44.12], [-0.75, -5.41, 41.76], [1.47, -5.41, 40.98], [1.47, -5.41, 38.62], [0.36, -3.49, 37.84], [0.36, -3.49, 35.48], [-0.75, -5.41, 34.7], [-0.76, -5.36, 32.34], [1.45, -5.41, 31.58], [1.43, -5.41, 29.24], [0.56, -3.43, 28.38], [-0.76, -5.4, 52.64], [-0.76, -1.57, 51.14], [-5.18, -1.57, 50.38], [-5.18, -1.57, 48.03], [-2.96, -5.41, 47.25], [-2.96, -5.41, 44.9], [-0.75, -1.57, 44.12], [-0.75, -1.57, 41.76], [-5.18, -1.57, 40.98], [-5.18, -1.57, 38.62], [-2.96, -5.41, 37.84], [-2.96, -5.41, 35.48], [-0.75, -1.57, 34.7], [-0.78, -1.59, 32.35], [-5.18, -1.58, 31.71], [-5.14, -1.55, 29.42], [-2.97, -5.47, 28.53], [-0.76, -1.57, 52.64]], "largest_force_eV_per_A": 0.054}, "spins_of_the_dangling_bonds": ["from a start with opposed spins, and in our DFT code's spheres, the 3 atoms with dangling bonds on Si's joining face keep 0.22 to 0.23 µB, of both signs, when it's bare, and next to none in the joined cell", "spin on the dangling bonds of its joining face lowers Si's bare slab by 0.21 J/m², once it's relaxed again", "starting the dangling bonds with spin lowers the joined cell by next to nothing"], "notes_on_the_results": {"warnings": ["Alone, the slab of Si isn't fully reconstructed, and only its spins keep states out of the depths of its gap. Its bare levels, the dipole and the work may therefore be far from a real surface's, and so may the line-up where the crystals hardly bond.", "The slab of InGaO₃ carries a field, by which its levels are put 0.45 eV lower at the interface than in its middle. The values are less sure for that.", "InGaO₃'s bare levels, and so the dipole, are those of its partly filled plane, and may be far from a real surface's. So may the line-up, where the crystals hardly bond.", "In r²SCAN's narrower gaps the two crystals' bands overlap, so charge that passes between them may make the offsets too small.", "The joined cell has rearranged, moving an atom of Ga in InGaO₃ by 1.6 Å, and another search could end elsewhere.", "The dangling bonds' spins were started only in the collinear ways that the method names, on structures that were found without them. r²SCAN often favours magnetism too much, and the real face may have none."]}, "run_times": ["structure search with the learned potential PET-MAD and D3 (111 atoms): 300 s on 16 vCPUs (AMD EPYC).", "r²SCAN+rVV10 potentials and edges of a bulk crystal in our DFT code, 2 runs (2 to 10 atoms): 5 to 6 s each on 16 vCPUs (AMD EPYC, Intel Xeon).", "HSE06 band edges of a bulk crystal in our DFT code, 2 runs (2 to 10 atoms): 6 to 8 s each on 16 vCPUs (AMD EPYC, Intel Xeon).", "r²SCAN+rVV10 relaxation of a slab in our DFT code, 3 runs (51 to 111 atoms): 37 to 465 s each on 16 vCPUs (AMD EPYC, Intel Xeon).", "r²SCAN+rVV10 single point of a slab in our DFT code, 3 runs (51 to 111 atoms): 14 to 79 s each on 16 vCPUs (AMD EPYC).", "r²SCAN+rVV10 single point of a slab, from further starts of its spins, in our DFT code, 4 runs (51 to 111 atoms): 38 to 241 s each on 16 vCPUs (AMD EPYC, Intel Xeon).", "r²SCAN+rVV10 relaxation of a slab, from further starts of its spins, in our DFT code (51 atoms): 169 s on 16 vCPUs (Intel Xeon).", "HSE06 band edges of InGaO₃, at listed points and over the zone, in our DFT code (10 atoms): 13 s on 16 vCPUs (AMD EPYC).", "HSE06 band edges of Si, at listed points and over the zone, in our DFT code (2 atoms): 7 s on 16 vCPUs (AMD EPYC)."]}